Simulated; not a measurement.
{"formula": "HfNiC", "space_group": "P-62m", "property": "orbital make-up of the electronic states", "method": {"name": "r²SCAN, with Löwdin's projections of the states", "program": "our DFT code", "known_error": "In our tests on 61 crystals, our DFT code and VASP agreed within 0.05 eV on a centre and 1 point on a share nine times in ten, but another choice of orbitals often changes a share by 10 to 60% of itself, and typically moves a centre by 0.1 eV, or by 0.3 for an early metal's d and 0.7 for a metal's p."}, "notes": ["Our DFT code projects the states on free atoms' orbitals, made orthogonal by Löwdin's method, and our own script averages over energy, so counts and shares are approximate.", "A shell's centre is the mean energy of the middle 80% of its filled states, over all its element's atoms, and its marks are the means around their 10% and 90% points. Its count includes its share of the bonds, so a formally empty shell has one too.", "Energies are from the Fermi level, and states are counted down to −12 eV, or −17 for Hf 5d and C 2p. A shell may have gaps between its marks, so its centre is a mean and needn't be a level. Weight in a distant band can pull a mark far out, and the centre too.", "Densities of states are of both spins, and are converged to about 5%, except beside narrow peaks and in dips. Those at the Fermi level are averaged over about 0.1 eV, so beside a steep edge they take in its tail.", "The rest of the states lies in shells that aren't named, such as most elements' outer s, or in no orbital, as between the atoms. Most metals' empty p shells aren't projected on, so their neighbours' counts and shares take in part of that weight.", "These states are calculated without spin–orbit coupling, which would split Hf 5d."], "structure": {"cell": {"a": 5.928, "c": 3.287}, "sites": [["Hf", "3f", 0.4015, 0, 0], ["Ni", "3g", 0.748, 0, 0.5], ["C", "1a", 0, 0, 0], ["C", "2d", "1/3", "2/3", 0.5]], "relaxed_in": "r²SCAN", "starting_structure": "a guess, made by putting other elements into a known structure and scaling its cell"}, "values": {"filled_shells": {"Hf 5d": {"electrons_per_atom": 3.0, "centre_eV": null, "lower_mark_eV": null, "upper_mark_eV": -0.8}, "Ni 3d": {"electrons_per_atom": 8.8, "centre_eV": -2.39, "lower_mark_eV": -4.4, "upper_mark_eV": -0.7}, "C 2p": {"electrons_per_atom": 3.5, "centre_eV": -4.3, "lower_mark_eV": -6.5, "upper_mark_eV": -1.4}}, "states_at_the_fermi_level_per_eV_per_atom": 0.12, "mean_states_per_eV_per_atom_in_ranges_from_the_fermi_level": {"−1.5 to 0 eV": 0.6, "−0.3 to 0 eV": 0.48, "0 to 0.3 eV": 0.13, "0 to 1.5 eV": 0.32}, "shares_at_the_fermi_level_percent": {"Ni 3d": 41, "Hf 5d": 36, "C 2p": 19, "the rest": 5}, "states_at_the_fermi_level_per_eV_per_atom_of_its_element": {"Hf 5d": 0.13, "Ni 3d": 0.15, "C 2p": 0.069}}, "ground_state": {"method": "r²SCAN", "program": "our DFT code", "energy_above_hull_meV_per_atom": 362, "magnetic_order": "none"}, "notes_on_the_results": {"notes": ["Part of Hf 5d lies far down, among the s bands, which pull its lower mark down to −9.6 eV, and can pull its centre too, which comes out at −3.90 eV, so neither is given as a value.", "Within 1.5 eV of the Fermi level the density of states, per eV and atom and averaged over about 0.1 eV, is highest (1.03) at −0.45 eV. It stays above half of that from −0.83 to −0.18 eV. Within 1.5 eV of the Fermi level it is lowest (0.11) at +0.05 eV."]}, "run_times": {"this_property": ["Our DFT code, r²SCAN single point with density of states (9 atoms, 539 k-points, 3,380-point k-mesh for the density of states): 78 s on 4 vCPUs (AMD EPYC)."]}}